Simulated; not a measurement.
{"material": "I4₁/a BaAu₂O₄(110) on I-42d SiO₂(101)", "family": "junctions of semiconductors and insulators", "design": {"substrate": "SiO2 I-42d", "film": "BaAu2O4", "fit": 1}, "method": "One abrupt interface between two stoichiometric slabs in vacuum, at 0 K, with the film strained to the substrate. Indices are on the axes of each space group's standard setting. Each crystal was relaxed beforehand in r²SCAN+rVV10 in VASP. The learned potential PET-MAD ranked its faces and endings, and with D3 chose the arrangement, and but for magnetic metals and some other magnets set the film's thinning and inner displacements and each slab's far face, which DFT holds as they are. r²SCAN+rVV10 in our DFT code (PAW, 480 eV, dipole correction) relaxed up to 6 Å on each side of the interface, and the same atoms of each slab alone, for up to three pairs of endings. The values are those of the pair with the highest work of separation less the cost of its two cuts, which is the potential's less what the bare slabs gain in DFT. Band edges are those of the unstrained bulk crystals in HSE06, plus any spin–orbit shift from r²SCAN in VASP, lined up by the atoms' potentials in each slab's middle, and followed to the interface along any field there.", "check_against_measurements": {"summary": "The valence offsets were compared with published measurements on 103 pairs, whatever face was measured, and the conduction offsets on 40, many of them derived from measured gaps. They were 0.91 and 0.93 eV off (root mean square). Half of the valence offsets were within 0.38 eV, but 19 missed by over 1 eV, and the worst by 3.9 eV. Sorted afterwards, those with a face that is said to be made neutral by a partly filled plane, or with a warning of a field, did no better than predicting no change, and those with a gap of over 6 eV were about 1.2 eV off. The work and the dipole are unchecked. About a fifth of the library was added after this comparison: most of its magnets, ordered alloys and semimetals, every crystal of over 24 atoms, and those with Pr, Nd or a noble gas.", "properties": {"valence offset": {"bar": "missed, with a mean error in a change of 0.92 eV, against a bar of 0.35 and 1.76 for predicting no change", "least_change_taken_as_resolved": "0.95 eV"}, "conduction offset": {"bar": "missed, with a mean error in a change of 0.70 eV, against a bar of 0.35 and 1.42 for predicting no change", "least_change_taken_as_resolved": "0.95 eV"}}}, "known_limit": "Our DFT code often warns that a k-mesh, which is shifted off Γ, lacks the crystal's symmetry. For 107 bulk crystals with that warning, the HSE06 gaps were within 0.1 eV of VASP's. Its effect on the slabs is untested.", "warnings": ["Nothing tests how far the two crystals would react in time, or whether this interface could be grown. Other faces, endings or oxygen contents can give very different values."], "caution": "Some of these results are doubtful; see the notes after them.", "substrate": {"formula": "SiO2", "space_group": "I-42d", "lattice_lengths_A": [4.886, 4.886, 7.298], "face": "(101)", "cells_in_the_ending": 2, "outer_planes_before_relaxing": "O, Si₂O₂ at 1.6 Å, O₂ at 2.0 Å, Si₂O₂ at 2.5 Å", "on_the_relaxed_bare_face": "each element's outermost atom lies at a depth of 0.0 Å for O and 1.2 Å for Si", "hse06_gap_eV": 7.83, "r2scan_rvv10_gap_without_spin_orbit_coupling_eV": 6.53, "spin_orbit_coupling_included": false, "bare_ionisation_energy_eV": 10.0, "bare_electron_affinity_eV": 2.17}, "film": {"formula": "BaAu2O4", "space_group": "I4_1/a", "lattice_lengths_A": [6.426, 6.426, 10.284], "face": "(110)", "cells_in_the_ending": 1, "outer_planes_before_relaxing": "Au, O₂ at 0.7 Å, Ba at 1.1 Å, O₂ at 1.6 Å (the cut goes through a plane of Au₂, and leaves it partly filled, with Au)", "on_the_relaxed_bare_face": "each element's outermost atom lies at a depth of 0.0 Å for O, 0.8 Å for Au and 1.7 Å for Ba", "note": "The lattice lengths are the unstrained crystal's, and the bare levels the strained film's.", "hse06_gap_eV": 3.01, "r2scan_rvv10_gap_without_spin_orbit_coupling_eV": 1.83, "spin_orbit_coupling_included": true, "bare_ionisation_energy_eV": 7.11, "bare_electron_affinity_eV": 4.1}, "fit": "2 cells of BaAu₂O₄(110) on 4 of SiO₂(101), with [1-10] along [10-1], in 85.8 Å² and 232 atoms; the film is strained by −3.4% and −5.0% in the plane and +6.0% along its normal", "values": {"valence_offset_eV": 2.14, "conduction_offset_eV": -2.68, "work_of_separation_J_per_m2": 0.79, "shortest_distance_across_A": 1.6, "interface_dipole_eV": -0.74, "alignment": "straddling (type I), with the lower conduction edge in BaAu₂O₄ and the higher valence edge in BaAu₂O₄"}, "standard_errors": {"valence_offset_eV": 0.21, "conduction_offset_eV": 0.21, "interface_dipole_eV": 0.21}, "definitions": {"valence_offset_eV": "The film's valence edge less the substrate's.", "conduction_offset_eV": "The film's conduction edge less the substrate's.", "work_of_separation_J_per_m2": "The energy to part the interface into two relaxed slabs, with the film still strained.", "shortest_distance_across_A": "The shortest distance between an atom of the substrate and one of the film.", "interface_dipole_eV": "How far joining raises the film's levels against the substrate's, from where a common vacuum level puts them.", "standard_errors": "Rough allowances for tied endings, a field in a slab, charge in r²SCAN's bands or a semimetal's gap on the k-mesh. They aren't statistical, and leave out the method's own error."}, "search": ["the learned potential PET-MAD, with D3's dispersion, relaxed 64 placings of 2 pairs of endings, and has a work of separation of 2.31 J/m² for this one", "SiO₂(101) is made neutral by a partly filled outer plane, and ends, before relaxing and in 2 cells of its face, in O, Si₂O₂ at 1.6 Å, O₂ at 2.0 Å, Si₂O₂ at 2.5 Å", "BaAu₂O₄ ends, before relaxing and in one cell of its face, in Au, O₂ at 0.7 Å, Ba at 1.1 Å, O₂ at 1.6 Å (the cut goes through a plane of Au₂, and leaves it partly filled, with Au)"], "other_endings": ["in the same DFT with SiO₂ ending in O, O at 0.4 Å, Si₂O at 0.9 Å, O₂ at 2.5 Å, which ranks 0.33 J/m² behind: valence offset +2.01 eV, conduction offset −2.81 eV, dipole −4.52 eV and work of separation 1.52 J/m², with a bare ionisation energy of 13.64 eV for SiO₂ and O–Si nearest across (its joined cell's furthest atom, of O, moved 2.47 Å; less sure, for a field in a slab, states deep in a bare slab's gap, a rearranged joined cell, a rearranged bare slab, the start of a reaction or of mixing and a slab that may have changed form)"], "bonding": "shortest distance across 1.60 Å (O–Si, the film's atom first); contacts within 1.17 times their covalent radii and 0.7 Å of both atoms' shortest: O–Si 2.3 per nm² at 1.60–1.67 Å, Au–O 1.2 per nm² at 1.99 Å, Ba–O 2.3 per nm² at 2.51–3.04 Å", "structure": {"cell_A": [[0.0, 8.782, 0.0], [-9.771, 0.0, 0.0], [0.0, 0.0, 53.76]], "symbols": "O Si Si O O O O O O Si Si O O Si Si O O O O O O Si Si O O Si Si O O O O O O Si Si O O Si Si O O O O O O Si Si O O Si Si O O O O O O Si Si O O Si Si O O O O O O Si Si O O Si Si O O O O O O Si Si O O Si Si O O O O O O Si Si O O Si Si O O O O O O Si Si O O Si Si O O O O O O Si Si O Au O O Ba O O Au Au O O Ba O O Au Au O O Ba O O Au Au O O Ba O O Au Au O O Ba O O Au Au O O Ba O O Au Au O O Ba O O Au Au O O Ba O O Au Au O O Ba O O Au Au O O Ba O O Au Au O O Ba O O Au Au O O Ba O O Au Au O O Ba O O Au Au O O Ba O O Au Au O O Ba O O Au Au O O Ba O O Au", "substrate_atoms": 120, "positions_from_the_learned_potential_A": [[-1.91, 2.51, 7.12], [-5.15, 6.59, 9.18], [-2.48, 2.22, 8.52], [-1.34, 5.54, 8.73], [-3.72, 1.14, 8.69], [-3.14, 3.58, 9.3], [-0.63, 8.09, 9.21], [-3.71, 6.15, 9.55], [-1.35, 1.76, 9.66], [-2.56, 4.97, 9.69], [-0.05, 0.84, 9.67], [-1.93, 5.14, 11.17], [-4.38, 0.66, 11.18], [-4.89, 0.63, 12.72], [-2.44, 5.02, 12.72], [-1.22, 8.36, 12.79], [-3.66, 3.97, 12.79], [-2.97, 6.46, 13.23], [-0.53, 2.07, 13.23], [-3.66, 0.16, 13.66], [-1.22, 4.56, 13.66], [-2.44, 7.9, 13.73], [-0.0, 3.5, 13.73], [-1.92, 7.82, 15.26], [-4.36, 3.43, 15.26], [-4.89, 3.35, 16.78], [-2.44, 7.74, 16.78], [-1.22, 2.3, 16.85], [-3.66, 6.69, 16.85], [-2.97, 0.39, 17.29], [-0.53, 4.78, 17.29], [-3.66, 2.88, 17.72], [-1.22, 7.27, 17.72], [-2.44, 1.83, 17.79], [-0.0, 6.22, 17.79], [-1.92, 1.75, 19.32], [-4.36, 6.14, 19.32], [-4.89, 6.06, 20.84], [-2.44, 1.67, 20.84], [-1.22, 5.01, 20.91], [-3.66, 0.62, 20.91], [-2.97, 3.11, 21.35], [-0.53, 7.5, 21.35], [-3.66, 5.6, 21.78], [-1.23, 1.19, 21.79], [-2.44, 4.54, 21.84], [-9.76, 0.16, 21.86], [-1.91, 4.39, 23.36], [-4.48, 8.73, 23.47], [-4.59, 8.77, 25.1], [-2.68, 4.42, 24.77], [-0.8, 7.74, 24.91], [-4.14, 3.75, 24.55], [-2.8, 5.96, 25.22], [-0.22, 1.52, 25.47], [-3.17, 8.44, 25.81], [-1.8, 3.57, 25.9], [-2.04, 7.26, 25.82], [-0.16, 3.1, 25.92], [-4.77, 3.71, 27.07], [-6.8, 2.51, 7.12], [-0.27, 6.59, 9.18], [-7.37, 2.22, 8.52], [-6.22, 5.54, 8.73], [-8.61, 1.14, 8.69], [-8.03, 3.58, 9.3], [-5.52, 8.09, 9.21], [-8.59, 6.15, 9.55], [-6.24, 1.76, 9.66], [-7.44, 4.97, 9.69], [-4.94, 0.84, 9.67], [-6.82, 5.14, 11.17], [-9.27, 0.66, 11.18], [0.0, 0.63, 12.72], [-7.33, 5.02, 12.72], [-6.11, 8.36, 12.79], [-8.55, 3.97, 12.79], [-7.86, 6.46, 13.23], [-5.41, 2.07, 13.23], [-8.55, 0.16, 13.66], [-6.11, 4.56, 13.66], [-7.33, 7.9, 13.73], [-4.89, 3.5, 13.73], [-6.8, 7.82, 15.26], [-9.24, 3.43, 15.26], [0.0, 3.35, 16.78], [-7.33, 7.74, 16.78], [-6.11, 2.3, 16.85], [-8.55, 6.69, 16.85], [-7.86, 0.39, 17.29], [-5.41, 4.78, 17.29], [-8.55, 2.88, 17.72], [-6.11, 7.27, 17.72], [-7.33, 1.83, 17.79], [-4.89, 6.22, 17.79], [-6.8, 1.75, 19.32], [-9.24, 6.14, 19.32], [0.0, 6.06, 20.84], [-7.33, 1.67, 20.84], [-6.11, 5.01, 20.91], [-8.55, 0.62, 20.91], [-7.86, 3.11, 21.35], [-5.41, 7.5, 21.35], [-8.55, 5.62, 21.76], [-6.09, 1.21, 21.79], [-7.35, 4.56, 21.82], [-4.88, 0.14, 21.9], [-6.91, 4.57, 23.36], [-9.08, 0.22, 23.33], [-9.44, 0.12, 24.9], [-7.66, 4.47, 24.78], [-5.63, 7.7, 25.76], [-9.17, 3.92, 24.68], [-7.54, 5.9, 25.52], [-5.03, 1.47, 25.54], [-8.11, 8.47, 25.73], [-6.74, 3.38, 25.55], [-7.12, 7.28, 26.24], [-5.15, 3.07, 25.64], [-9.23, 3.47, 27.25], [-6.45, 0.61, 46.64], [-0.71, 6.84, 46.44], [-8.02, 8.27, 46.43], [-5.18, 5.27, 46.03], [-8.09, 2.71, 45.39], [-5.61, 7.99, 45.44], [-1.44, 6.69, 44.55], [-8.83, 4.39, 44.67], [-7.08, 5.13, 44.08], [-9.5, 6.06, 43.78], [-7.54, 7.82, 43.58], [-9.57, 0.79, 43.14], [-7.08, 1.72, 42.79], [-6.38, 4.61, 42.28], [-3.95, 6.81, 42.23], [-5.69, 7.52, 41.62], [-8.08, 4.05, 41.4], [-0.3, 5.82, 41.05], [-8.07, 7.47, 40.68], [-0.78, 8.43, 40.5], [-6.37, 6.91, 39.84], [-8.81, 0.32, 39.84], [-7.07, 1.0, 39.18], [-4.66, 6.35, 38.99], [-7.55, 3.62, 38.64], [-4.67, 0.89, 38.28], [-7.07, 6.23, 38.1], [-6.37, 0.33, 37.43], [-8.81, 6.91, 37.43], [-0.77, 7.59, 36.77], [-8.07, 8.54, 36.58], [-5.19, 5.82, 36.23], [-8.07, 3.08, 35.87], [-5.67, 8.43, 35.68], [-1.48, 6.91, 35.02], [-8.81, 4.72, 35.02], [-7.07, 5.39, 34.37], [-9.55, 6.35, 34.18], [-7.5, 8.01, 33.66], [-9.53, 0.93, 33.47], [-7.06, 1.88, 33.28], [-6.37, 4.83, 32.56], [-3.93, 7.02, 32.49], [-5.68, 7.59, 31.65], [-8.09, 4.25, 31.84], [-0.31, 5.93, 31.31], [-8.09, 7.5, 30.68], [-0.75, 8.62, 30.86], [-6.34, 7.14, 29.82], [-8.72, 0.53, 30.26], [-6.97, 1.06, 29.64], [-4.67, 6.46, 29.08], [-7.15, 3.43, 28.57], [-4.34, 1.81, 28.87], [-7.27, 6.97, 27.88], [-9.37, 6.9, 27.84], [-1.57, 5.01, 46.64], [-5.59, 2.45, 46.44], [-3.13, 3.87, 46.43], [-0.3, 0.88, 46.03], [-3.2, 7.1, 45.39], [-0.73, 3.6, 45.44], [-6.33, 2.3, 44.55], [-3.94, 8.78, 44.67], [-2.19, 0.74, 44.08], [-4.62, 1.67, 43.78], [-2.65, 3.43, 43.58], [-4.68, 5.19, 43.14], [-2.19, 6.11, 42.79], [-1.49, 0.22, 42.28], [-8.83, 2.41, 42.23], [-0.81, 3.13, 41.62], [-3.19, 8.44, 41.4], [-5.19, 1.42, 41.05], [-3.19, 3.08, 40.68], [-5.67, 4.04, 40.5], [-1.48, 2.52, 39.84], [-3.92, 4.72, 39.84], [-2.19, 5.39, 39.18], [-9.55, 1.96, 38.99], [-2.66, 8.01, 38.64], [-9.55, 5.28, 38.28], [-2.19, 1.84, 38.1], [-1.48, 4.72, 37.43], [-3.92, 2.52, 37.43], [-5.66, 3.2, 36.77], [-3.18, 4.15, 36.58], [-0.3, 1.42, 36.23], [-3.19, 7.47, 35.87], [-0.78, 4.04, 35.68], [-6.37, 2.52, 35.02], [-3.92, 0.32, 35.02], [-2.19, 1.0, 34.37], [-4.66, 1.96, 34.18], [-2.72, 3.71, 33.84], [-4.67, 5.43, 33.39], [-2.2, 6.37, 33.25], [-1.47, 0.42, 32.6], [-8.8, 2.63, 32.72], [-0.77, 3.4, 32.22], [-3.21, 8.71, 31.77], [-5.17, 1.68, 31.33], [-3.12, 3.4, 31.09], [-5.73, 4.32, 30.75], [-1.32, 2.81, 30.39], [-3.9, 4.97, 30.16], [-2.16, 5.68, 29.73], [-9.23, 2.4, 29.98], [-2.81, 8.32, 29.06], [-1.53, 6.99, 27.31], [-1.66, 1.96, 28.65], [-3.14, 2.82, 27.77]], "relaxed_positions_A": [[-1.91, 2.51, 7.12], [-5.15, 6.59, 9.18], [-2.48, 2.22, 8.52], [-1.34, 5.54, 8.73], [-3.72, 1.14, 8.69], [-3.14, 3.58, 9.3], [-0.63, 8.09, 9.21], [-3.71, 6.15, 9.55], [-1.35, 1.76, 9.66], [-2.56, 4.97, 9.69], [-0.05, 0.84, 9.67], [-1.93, 5.14, 11.17], [-4.38, 0.66, 11.18], [-4.89, 0.63, 12.72], [-2.44, 5.02, 12.72], [-1.22, 8.36, 12.79], [-3.66, 3.97, 12.79], [-2.97, 6.46, 13.23], [-0.53, 2.07, 13.23], [-3.66, 0.16, 13.66], [-1.22, 4.56, 13.66], [-2.44, 7.9, 13.73], [0.0, 3.5, 13.73], [-1.92, 7.82, 15.26], [-4.36, 3.43, 15.26], [-4.89, 3.35, 16.78], [-2.44, 7.74, 16.78], [-1.22, 2.3, 16.85], [-3.66, 6.69, 16.85], [-2.97, 0.39, 17.29], [-0.53, 4.78, 17.29], [-3.66, 2.88, 17.72], [-1.22, 7.27, 17.72], [-2.44, 1.83, 17.79], [0.0, 6.22, 17.79], [-1.92, 1.75, 19.32], [-4.36, 6.14, 19.32], [-4.89, 6.06, 20.84], [-2.44, 1.67, 20.84], [-1.22, 5.01, 20.91], [-3.66, 0.62, 20.91], [-2.97, 3.11, 21.35], [-0.53, 7.5, 21.35], [-3.65, 5.6, 21.77], [-1.23, 1.19, 21.78], [-2.44, 4.54, 21.85], [-9.75, 0.16, 21.87], [-1.91, 4.39, 23.36], [-4.47, 8.74, 23.47], [-4.6, 8.77, 25.11], [-2.68, 4.43, 24.77], [-0.81, 7.75, 24.92], [-4.14, 3.75, 24.54], [-2.81, 5.97, 25.21], [-0.22, 1.52, 25.5], [-3.18, 8.44, 25.82], [-1.81, 3.58, 25.89], [-2.05, 7.25, 25.83], [-0.17, 3.11, 25.93], [-4.77, 3.72, 27.06], [-6.8, 2.51, 7.12], [-0.27, 6.59, 9.18], [-7.37, 2.22, 8.52], [-6.22, 5.54, 8.73], [-8.61, 1.14, 8.69], [-8.03, 3.58, 9.3], [-5.52, 8.09, 9.21], [-8.59, 6.15, 9.55], [-6.24, 1.76, 9.66], [-7.44, 4.97, 9.69], [-4.94, 0.84, 9.67], [-6.82, 5.14, 11.17], [-9.27, 0.66, 11.18], [0.0, 0.63, 12.72], [-7.33, 5.02, 12.72], [-6.11, 8.36, 12.79], [-8.55, 3.97, 12.79], [-7.86, 6.46, 13.23], [-5.41, 2.07, 13.23], [-8.55, 0.16, 13.66], [-6.11, 4.56, 13.66], [-7.33, 7.9, 13.73], [-4.89, 3.5, 13.73], [-6.8, 7.82, 15.26], [-9.24, 3.43, 15.26], [0.0, 3.35, 16.78], [-7.33, 7.74, 16.78], [-6.11, 2.3, 16.85], [-8.55, 6.69, 16.85], [-7.86, 0.39, 17.29], [-5.41, 4.78, 17.29], [-8.55, 2.88, 17.72], [-6.11, 7.27, 17.72], [-7.33, 1.83, 17.79], [-4.89, 6.22, 17.79], [-6.8, 1.75, 19.32], [-9.24, 6.14, 19.32], [0.0, 6.06, 20.84], [-7.33, 1.67, 20.84], [-6.11, 5.01, 20.91], [-8.55, 0.62, 20.91], [-7.86, 3.11, 21.35], [-5.41, 7.5, 21.35], [-8.54, 5.62, 21.75], [-6.09, 1.21, 21.78], [-7.34, 4.56, 21.83], [-4.88, 0.14, 21.91], [-6.91, 4.57, 23.36], [-9.09, 0.23, 23.34], [-9.45, 0.13, 24.92], [-7.66, 4.47, 24.79], [-5.65, 7.7, 25.74], [-9.17, 3.91, 24.69], [-7.56, 5.91, 25.51], [-5.03, 1.47, 25.53], [-8.12, 8.47, 25.74], [-6.74, 3.37, 25.55], [-7.13, 7.28, 26.25], [-5.15, 3.07, 25.64], [-9.25, 3.5, 27.27], [-6.44, 0.62, 46.59], [-0.69, 6.85, 46.39], [-8.0, 8.27, 46.38], [-5.17, 5.28, 45.98], [-8.07, 2.72, 45.35], [-5.59, 8.0, 45.4], [-1.43, 6.7, 44.51], [-8.81, 4.4, 44.62], [-7.06, 5.14, 44.04], [-9.48, 6.07, 43.73], [-7.52, 7.83, 43.53], [-9.55, 0.8, 43.09], [-7.06, 1.73, 42.74], [-6.36, 4.62, 42.23], [-3.93, 6.81, 42.19], [-5.68, 7.53, 41.57], [-8.06, 4.06, 41.35], [-0.28, 5.82, 41.0], [-8.05, 7.48, 40.64], [-0.76, 8.44, 40.45], [-6.35, 6.92, 39.79], [-8.79, 0.33, 39.79], [-7.05, 1.01, 39.14], [-4.64, 6.36, 38.95], [-7.53, 3.63, 38.59], [-4.65, 0.9, 38.23], [-7.06, 6.24, 38.05], [-6.35, 0.34, 37.39], [-8.79, 6.92, 37.38], [-0.76, 7.6, 36.72], [-8.05, 8.55, 36.54], [-5.17, 5.82, 36.18], [-8.05, 3.09, 35.82], [-5.65, 8.44, 35.64], [-1.46, 6.92, 34.98], [-8.79, 4.72, 34.98], [-7.05, 5.4, 34.32], [-9.53, 6.36, 34.13], [-7.48, 8.03, 33.69], [-9.51, 0.94, 33.44], [-7.05, 1.88, 33.24], [-6.35, 4.82, 32.52], [-3.92, 7.01, 32.48], [-5.65, 7.61, 31.63], [-8.05, 4.23, 31.76], [-0.27, 5.96, 31.37], [-8.06, 7.5, 30.67], [-0.72, 8.61, 30.82], [-6.33, 7.13, 29.82], [-8.71, 0.51, 30.23], [-6.95, 1.06, 29.64], [-4.66, 6.44, 29.08], [-7.11, 3.4, 28.57], [-4.37, 1.77, 28.84], [-7.28, 6.96, 27.88], [-9.38, 6.86, 27.83], [-1.55, 5.01, 46.59], [-5.58, 2.46, 46.39], [-3.11, 3.88, 46.38], [-0.28, 0.89, 45.98], [-3.18, 7.11, 45.35], [-0.71, 3.61, 45.4], [-6.31, 2.31, 44.51], [-3.92, 8.79, 44.62], [-2.17, 0.75, 44.04], [-4.6, 1.68, 43.73], [-2.64, 3.44, 43.53], [-4.66, 5.19, 43.09], [-2.17, 6.12, 42.74], [-1.47, 0.23, 42.23], [-8.82, 2.42, 42.19], [-0.79, 3.14, 41.57], [-3.17, 8.45, 41.35], [-5.17, 1.43, 41.0], [-3.17, 3.09, 40.64], [-5.65, 4.05, 40.45], [-1.46, 2.53, 39.79], [-3.91, 4.72, 39.79], [-2.17, 5.4, 39.14], [-9.53, 1.97, 38.95], [-2.64, 8.02, 38.59], [-9.54, 5.29, 38.23], [-2.17, 1.85, 38.05], [-1.47, 4.73, 37.39], [-3.91, 2.53, 37.38], [-5.64, 3.21, 36.72], [-3.17, 4.16, 36.54], [-0.28, 1.43, 36.18], [-3.17, 7.48, 35.82], [-0.76, 4.05, 35.64], [-6.35, 2.53, 34.98], [-3.91, 0.33, 34.98], [-2.17, 1.01, 34.32], [-4.64, 1.97, 34.13], [-2.69, 3.71, 33.82], [-4.66, 5.4, 33.35], [-2.2, 6.35, 33.22], [-1.45, 0.42, 32.57], [-8.78, 2.63, 32.67], [-0.75, 3.41, 32.14], [-3.18, 8.7, 31.75], [-5.14, 1.66, 31.35], [-3.09, 3.38, 31.02], [-5.66, 4.29, 30.72], [-1.29, 2.78, 30.34], [-3.86, 4.98, 30.15], [-2.13, 5.7, 29.74], [-9.23, 2.36, 29.88], [-2.8, 8.32, 29.09], [-1.55, 6.97, 27.32], [-1.67, 1.93, 28.6], [-3.16, 2.79, 27.77]], "largest_force_eV_per_A": 0.022}, "notes_on_the_results": {"warnings": ["The slab of SiO₂ carries a field, by which its levels are put 1.38 eV higher at the interface than in its middle. The values are less sure for that.", "Alone, the slab of SiO₂ has states deep in its gap, as a face that isn't fully reconstructed does. Its bare levels, the dipole and the work may therefore be far from a real surface's, and so may the line-up where the crystals hardly bond.", "Alone, the slab of BaAu₂O₄ has states deep in its gap, as a face that isn't fully reconstructed does. Its bare levels, the dipole and the work may therefore be far from a real surface's, and so may the line-up where the crystals hardly bond.", "The joined cell has next to no gap in r²SCAN, so the offsets depend on how the states there are filled.", "The joined cell has rearranged, moving an atom of O in BaAu₂O₄ by 2.8 Å, and another search could end elsewhere.", "Alone, the slab of SiO₂ has rearranged, moving an atom of Si by 2.1 Å. Its bare levels are that slab's, and the work is measured against it.", "Alone, the slab of BaAu₂O₄ has rearranged, moving an atom of O by 2.9 Å. Its bare levels are that slab's, and the work is measured against it."]}, "run_times": ["structure search with the learned potential PET-MAD and D3 (232 atoms): 1,185 s on 16 vCPUs (AMD EPYC).", "r²SCAN+rVV10 potentials and edges of a bulk crystal in our DFT code, 2 runs (6 to 14 atoms): 6 to 7 s each on 16 vCPUs (AMD EPYC).", "HSE06 band edges of a bulk crystal in our DFT code, 2 runs (6 to 14 atoms): 8 to 18 s each on 16 vCPUs (AMD EPYC, Intel Xeon).", "r²SCAN+rVV10 relaxation of a slab in our DFT code, 5 runs (112 to 232 atoms): 210 to 1,795 s each on 16 vCPUs (Intel Xeon).", "r²SCAN+rVV10 single point of a slab in our DFT code, 5 runs (112 to 232 atoms): 56 to 406 s each on 16 vCPUs (Intel Xeon)."]}